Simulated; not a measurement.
{"series": "Adsorption of the compounds SiX4 on chlorinated rutile TiO₂(110), with 2.6 terminal Cl and 2.6 bridging Cl per nm², beyond DFT", "what_changes": "the ligands", "about": "These values are gathered from the members' own records, and the series may have further members that aren't given here. A pair of members is compared in the methods that have both. The methods disagree on it if two put it in opposite orders, each by more than any stated margin, and it's otherwise too close to tell if one is within that margin. Signs are counted likewise. A percentage is null where the mean size is within the margin. Agreement between methods doesn't show that they're right.", "quantities": [{"quantity": "adsorption energy, in eV", "methods_and_checks": ["Plane-wave PAW DFT, with one adsorbate in a periodic slab's cell. A learned potential proposed the poses, r²SCAN+rVV10 relaxed the best, and the other functionals took its lowest structure, which they relaxed again on metals and left as it was elsewhere, so another form may be lower in them. Each value is for the lowest structure found in which the adsorbate stays whole, counted from the clean slab and the free adsorbate, and is negative for binding. A member that reacted in every start, or in effect in its lowest structure, is missing. Reactions weren't searched for and no barrier was calculated, so a member with no remark on a lower product may be only metastable too. Members can also differ in their cell, as each one's coverage shows, and unlike surfaces in their slab's thickness and in how fully they're ended. The methods beyond DFT are single points on r²SCAN+rVV10's structures. The RPA takes the whole slab and PBEsol's orbitals, and rSE adds renormalised single excitations. A CCSD(T)-corrected value is RPA+rSE's on the slab, or failing that r²SCAN+rVV10's, plus CCSD(T)'s difference from it on a capped cluster."], "members": [{"member": "SiH4", "note": "0.9 per nm²; H bonded to the surface's Ti at 2.19 Å; the search also met a lower product of a reaction, at -1.62 eV in r²SCAN+rVV10; in r²SCAN+rVV10 its class is unchecked against measurements; in RPA+rSE its class is unchecked against measurements", "RPA+rSE": -0.62, "RPA": -0.43, "r²SCAN+rVV10": -0.56, "rev-vdW-DF2": -0.48, "RPBE-D3": -0.52, "HSE06-D3": -0.68, "ωB97M-V": -0.63}, {"member": "SiCl4", "note": "0.9 per nm²; Cl partly bonded to the surface's Ti at 3.10 Å; in r²SCAN+rVV10 its class is unchecked against measurements; in RPA+rSE its class is unchecked against measurements", "RPA+rSE": -0.58, "RPA": -0.43, "r²SCAN+rVV10": -0.55, "rev-vdW-DF2": -0.46, "RPBE-D3": -0.46, "HSE06-D3": -0.74, "ωB97M-V": -0.63}], "agreement": {"margin": 0.05, "all methods": {"on_each_member's_sign": {"agree": 2, "disagree": 0}, "on_each_pair's_order": {"agree": 0, "disagree": 1}}, "RPA against RPA+rSE": {"on_each_member's_sign": {"agree": 2, "disagree": 0}, "on_each_pair's_order": {"agree": 0, "disagree": 0, "too_close_to_tell": 1}, "mean_difference": 0.17, "mean_absolute_difference_as_percent_of_the_mean_size": 28.3, "mean_absolute_difference_in_changes_between_members_as_percent_of_their_mean_size": null}, "r²SCAN+rVV10 against RPA+rSE": {"on_each_member's_sign": {"agree": 2, "disagree": 0}, "on_each_pair's_order": {"agree": 0, "disagree": 0, "too_close_to_tell": 1}, "mean_difference": 0.045, "mean_absolute_difference_as_percent_of_the_mean_size": 7.5, "mean_absolute_difference_in_changes_between_members_as_percent_of_their_mean_size": null}, "rev-vdW-DF2 against RPA+rSE": {"on_each_member's_sign": {"agree": 2, "disagree": 0}, "on_each_pair's_order": {"agree": 0, "disagree": 0, "too_close_to_tell": 1}, "mean_difference": 0.13, "mean_absolute_difference_as_percent_of_the_mean_size": 21.7, "mean_absolute_difference_in_changes_between_members_as_percent_of_their_mean_size": null}, "RPBE-D3 against RPA+rSE": {"on_each_member's_sign": {"agree": 2, "disagree": 0}, "on_each_pair's_order": {"agree": 0, "disagree": 0, "too_close_to_tell": 1}, "mean_difference": 0.11, "mean_absolute_difference_as_percent_of_the_mean_size": 18.3, "mean_absolute_difference_in_changes_between_members_as_percent_of_their_mean_size": null}, "HSE06-D3 against RPA+rSE": {"on_each_member's_sign": {"agree": 2, "disagree": 0}, "on_each_pair's_order": {"agree": 0, "disagree": 0, "too_close_to_tell": 1}, "mean_difference": -0.11, "mean_absolute_difference_as_percent_of_the_mean_size": 18.3, "mean_absolute_difference_in_changes_between_members_as_percent_of_their_mean_size": null}, "ωB97M-V against RPA+rSE": {"on_each_member's_sign": {"agree": 2, "disagree": 0}, "on_each_pair's_order": {"agree": 0, "disagree": 0, "too_close_to_tell": 1}, "mean_difference": -0.03, "mean_absolute_difference_as_percent_of_the_mean_size": 5.0, "mean_absolute_difference_in_changes_between_members_as_percent_of_their_mean_size": null}}}]}